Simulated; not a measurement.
{"subject": "Diffusion of the Si vacancy along the coincidence interface of tetragonal WSi2(110) with Si-terminated 3C-SiC(111)", "series": ["Vacancies, alone or with a guest, diffusing along the coincidence interface of tetragonal WSi2(110) with Si-terminated 3C-SiC(111), in which the moving element changes", "Diffusion of the Si vacancy along interfaces of WSi2 (C11b), in which the liner or cap changes"], "method": "Plane-wave PAW r²SCAN, at a cutoff of 390 eV, with no spin–orbit coupling, zero-point energy, tunnelling or entropy. The periodic cell has 144 sites and one defect, 9.0 Å from its images. Its size is fixed, as are the atoms at its second interface, 13.6 Å away through the WSi2 and 10.5 Å on the other side. The perfect crystal's cell has 81 sites, and meshes that are about as dense. The perfect crystal's lowest form was also relaxed in r²SCAN in a cell of 432 sites. That changes its lowest energy by -0.47 eV in r²SCAN, -0.40 eV in PBEsol and -0.39 eV in RPBE, and the segregation energies count from there. The perfect crystal's barriers are still the smaller cell's. A learned potential proposed the defect's forms and the hops between them, some of several atoms at once, from 4.5 Å into the WSi2, where heights are negative, to 1.0 Å beyond the interface. Any Si site of the SiC in that zone counted as the wire's do. An optimiser of ours then relaxed on r²SCAN's forces the forms that might be lowest, and the forms and saddles of the lowest routes, aiming at 0.03 eV/Å, on 6 k-points and with a Gaussian smearing of 0.25 eV. Those runs had no spin. Hops in which atoms pass from site to site in a ring round the cell, or that take an antisite about half its width from the rest of the defect, were left out. Each relaxed hop was traced from end to end, in steps that move no atom by more than about 1 Å, so a short one may have no points but its ends and its top. No frequencies were calculated. Each energy is a single point on 35 k-points, with a search for lower electronic states, extrapolated from a smearing of 0.15 eV. There the program solves a few k-points and interpolates to the rest, and the search's trials take a coarser mesh. The other methods are such single points on r²SCAN's deciding structures, on 35 k-points, scaled to their own volume of WSi2: PBEsol (390 eV, lengths × 0.9988) and RPBE (390 eV, lengths × 1.011). Lengths, charges and moments are r²SCAN's. A route is a chain of hops that carries the defect on without end, at least partly along the named direction, and its migration barrier is its highest point over that defect's lowest form. Either element could hop into the vacancy, making antisites near it (up to three in the search's starts), so the defect is any such group that lacks one Si atom, and it travels whole. Routes that need a second vacancy are left out. The clean interface has the crystal's composition, and a strongly bound defect may mean that a real one doesn't. Each migration barrier counts from the lowest state in its own cell, so where the interface binds the mover it can have a higher one than the crystal and still carry more.", "known_errors": "In random cases without a gap, a second search, twice as hard and on another potential, changed the easiest direction's value by 0.03 eV on average (2% of the mean value), and by over 0.1 eV in 4 of 32, and the other direction's by 0.02 eV on average (1% of the mean value), and by over 0.1 eV in 3 of 32. In tests, mostly of metals' grain boundaries, a new search in a cell of about twice the area changed the easiest direction's value by 0.15 eV on average (8% of the mean value), and by over 0.1 eV in 7 of 12, and the other direction's by 0.13 eV on average (6% of the mean value), and by over 0.1 eV in 3 of 11. One ordered boundary or interface at 0 K isn't a real one, which is more disordered and has many routes. In MoSi2 and WSi2 a defect's energy can converge slowly with the cell's size. So a weak binding's sign may differ at a lower coverage. ", "lab_check": "This sort missed its lab check, of activation energies along wires' interfaces. Differences between liners or caps were off by 0.39 eV, or 128% of their measured size. Real liners and caps are often amorphous, and ours are crystals.", "clean_interface": {"method": "r²SCAN", "surface_cells_of_wire_and_partner": [4, 9], "angle_between_their_shortest_lattice_vectors_deg": 0.2, "wire_strain_percent": 0, "partner_principal_strains_percent": [-1.7, -2.5], "wire_thickness_A": 13.6, "partner_thickness_A": 10.5, "wire_atoms_in_a_full_layer": 12, "wire_atoms_added_at_the_interface": 0, "wires_outer_layers": [{"atoms": 12, "spacing_from_the_partners_first_layer_A": 2.44}], "pairs_across_the_interface": {"Si-C": {"shortest_A": 3.12}, "Si-Si": {"shortest_A": 2.34, "within_2.66_A": {"pairs_per_nm2": 2.8, "mean_A": 2.35}}, "W-C": {"shortest_A": 3.35}, "W-Si": {"shortest_A": 2.52, "within_3.28_A": {"pairs_per_nm2": 9.9, "mean_A": 2.79}}}, "work_of_separation_J_m2": 3.45, "work_of_parting_one_layer_within_the_wire_J_m2": 3.96, "found_by": "learned potentials' searches over translations and the number of the wire's formula units, with the lowest forms relaxed in r²SCAN. The orientation and termination were chosen, and the interface was kept sharp."}, "in_the_perfect_crystal": [{"defect": "the Si vacancy", "searched": {"PET-MAD": {"starts": 284, "forms": 251, "paths": 24}, "r²SCAN": {"forms": 8, "paths": 1}}, "forms": [{"form": "A", "emptiest_Si_site_before_it_was_emptied": {"neighbours_A": {"Si": [2.58, 2.63, 2.63, 2.63, 2.63, 3.21, 3.21, 3.21, 3.21], "W": [2.61, 2.61, 2.61, 2.61, 2.61]}, "next_atom_beyond_those_A": 4.12, "Voronoi_volume_A3": 13.4}, "nearest_atom_to_that_site_now_A": 2.44, "over_the_lowest_form_eV": {"r²SCAN": 0.0}}, {"form": "B", "antisites": ["W on Si, 2.6 Å from the empty site"], "element_of_the_empty_site": "W", "emptiest_W_site_before_it_was_emptied": {"neighbours_A": {"Si": [2.61, 2.61, 2.61, 2.61, 2.61, 2.61, 2.61, 2.61, 2.61, 2.61], "W": [3.21, 3.21, 3.21, 3.21]}, "next_atom_beyond_those_A": 4.14, "Voronoi_volume_A3": 13.4}, "nearest_atom_to_that_site_now_A": 2.03, "over_the_lowest_form_eV": {"r²SCAN": 3.32}}, {"form": "C", "antisites": ["Si on W, 2.6 Å from the empty site"], "atoms_between_sites": ["W"], "element_of_the_empty_site": "Si", "emptiest_Si_site_before_it_was_emptied": {"neighbours_A": {"Si": [2.58, 2.63, 2.63, 2.63, 2.63, 3.21, 3.21, 3.21, 3.21], "W": [2.61, 2.61, 2.61, 2.61, 2.61]}, "next_atom_beyond_those_A": 4.12, "Voronoi_volume_A3": 13.4}, "nearest_atom_to_that_site_now_A": 1.93, "host_atoms_well_off_their_sites": 1, "over_the_lowest_form_eV": {"r²SCAN": 3.85}}, {"form": "D", "antisites": ["Si on W, 2.6 Å from the empty site"], "atoms_between_sites": ["W"], "element_of_the_empty_site": "Si", "emptiest_Si_site_before_it_was_emptied": {"neighbours_A": {"Si": [2.58, 2.63, 2.63, 2.63, 2.63, 3.21, 3.21, 3.21, 3.21], "W": [2.61, 2.61, 2.61, 2.61, 2.61]}, "next_atom_beyond_those_A": 4.12, "Voronoi_volume_A3": 13.4}, "nearest_atom_to_that_site_now_A": 1.94, "over_the_lowest_form_eV": {"r²SCAN": 4.35}}, {"form": "E", "antisites": ["Si on W, 2.6 Å from the empty site"], "atoms_between_sites": ["W"], "element_of_the_empty_site": "Si", "emptiest_Si_site_before_it_was_emptied": {"neighbours_A": {"Si": [2.58, 2.63, 2.63, 2.63, 2.63, 3.21, 3.21, 3.21, 3.21], "W": [2.61, 2.61, 2.61, 2.61, 2.61]}, "next_atom_beyond_those_A": 4.12, "Voronoi_volume_A3": 13.4}, "nearest_atom_to_that_site_now_A": 2.13, "over_the_lowest_form_eV": {"r²SCAN": 4.53}}, {"form": "F", "antisites": ["Si on W, 2.6 Å from the empty site"], "atoms_between_sites": ["W"], "element_of_the_empty_site": "Si", "emptiest_Si_site_before_it_was_emptied": {"neighbours_A": {"Si": [2.58, 2.63, 2.63, 2.63, 2.63, 3.21, 3.21, 3.21, 3.21], "W": [2.61, 2.61, 2.61, 2.61, 2.61]}, "next_atom_beyond_those_A": 4.12, "Voronoi_volume_A3": 13.4}, "nearest_atom_to_that_site_now_A": 1.81, "host_atoms_well_off_their_sites": 1, "over_the_lowest_form_eV": {"r²SCAN": 4.54}}, {"form": "G", "antisites": ["Si on W, 2.6 Å from the empty site", "W on Si, 3.2 Å from the empty site"], "element_of_the_empty_site": "Si", "emptiest_Si_site_before_it_was_emptied": {"neighbours_A": {"Si": [2.58, 2.63, 2.63, 2.63, 2.63, 3.21, 3.21, 3.21, 3.21], "W": [2.61, 2.61, 2.61, 2.61, 2.61]}, "next_atom_beyond_those_A": 4.12, "Voronoi_volume_A3": 13.4}, "nearest_atom_to_that_site_now_A": 2.45, "over_the_lowest_form_eV": {"r²SCAN": 4.71}}], "main_hops": [{"hop": 1, "between_forms": ["A", "A"], "atoms_that_move_A": [["Si", 2.33]], "Si_at_the_top": {"neighbours_A": {"W": [2.36, 2.36], "Si": [2.54, 2.54, 2.65, 2.66]}, "next_atom_beyond_those_A": 3.16, "Voronoi_volume_A3": 16.4, "Bader_charge_e": 0.13}, "top_over_its_two_ends_eV": {"r²SCAN": [0.68, 0.68]}, "top_over_the_lowest_form_eV": {"r²SCAN": 0.68}}], "lowest_route_in_any_direction": {"hops_in_a_repeat": 2, "repeat_A": 3.21, "highest_hop": 1, "migration_barrier_eV": {"r²SCAN": 0.68, "PBEsol": 0.67, "RPBE": 0.62}}}], "at_the_interface": [{"defect": "the Si vacancy", "searched": {"PET-MAD": {"starts": 796, "forms": 262, "paths": 47}, "r²SCAN": {"forms": 8, "paths": 2, "further_tops_looked_at": 1}}, "forms": [{"form": "A", "emptiest_Si_site_before_it_was_emptied": {"height_A": -0.98, "neighbours_A": {"Si": [2.36, 2.6, 2.65, 2.65, 2.79], "W": [2.62, 2.63, 2.63, 2.84]}, "next_atom_beyond_those_A": 3.37, "Voronoi_volume_A3": 14.8}, "nearest_atom_to_that_site_now_A": 2.53, "over_the_lowest_form_eV": {"r²SCAN": 0.0}}, {"form": "B", "emptiest_Si_site_before_it_was_emptied": {"height_A": -1.25, "neighbours_A": {"Si": [2.57, 2.57, 2.6, 2.65, 2.89, 2.93, 3.16, 3.2], "W": [2.61, 2.61, 2.62, 2.63], "C": [3.15]}, "next_atom_beyond_those_A": 3.5, "Voronoi_volume_A3": 14.3}, "nearest_atom_to_that_site_now_A": 2.41, "over_the_lowest_form_eV": {"r²SCAN": 0.09}}, {"form": "C", "emptiest_Si_site_before_it_was_emptied": {"height_A": -1.23, "neighbours_A": {"W": [2.59, 2.62, 2.62, 2.64], "Si": [2.6, 2.6, 2.62, 2.63, 2.89, 2.89]}, "next_atom_beyond_those_A": 3.19, "Voronoi_volume_A3": 14.5}, "nearest_atom_to_that_site_now_A": 2.56, "over_the_lowest_form_eV": {"r²SCAN": 0.21}}, {"form": "D", "emptiest_Si_site_before_it_was_emptied": {"height_A": -1.23, "neighbours_A": {"Si": [2.57, 2.6, 2.62, 2.66, 2.86, 2.88], "W": [2.59, 2.63, 2.63, 2.64]}, "next_atom_beyond_those_A": 3.19, "Voronoi_volume_A3": 14.4}, "nearest_atom_to_that_site_now_A": 2.32, "over_the_lowest_form_eV": {"r²SCAN": 0.22}}, {"form": "E", "emptiest_Si_site_before_it_was_emptied": {"height_A": -1.24, "neighbours_A": {"Si": [2.6, 2.62, 2.62, 2.63, 2.89, 2.89, 3.18, 3.18], "W": [2.61, 2.61, 2.61, 2.62], "C": [3.12]}, "next_atom_beyond_those_A": 3.52, "Voronoi_volume_A3": 14.3}, "nearest_atom_to_that_site_now_A": 2.54, "over_the_lowest_form_eV": {"r²SCAN": 0.28}}, {"form": "F", "emptiest_Si_site_before_it_was_emptied": {"height_A": -3.53, "neighbours_A": {"W": [2.49, 2.59, 2.61, 2.63, 2.63], "Si": [2.58, 2.62, 2.62, 2.63, 2.64, 3.18, 3.18, 3.22, 3.22]}, "next_atom_beyond_those_A": 4.1, "Voronoi_volume_A3": 13.2}, "nearest_atom_to_that_site_now_A": 2.3, "over_the_lowest_form_eV": {"r²SCAN": 0.96}}, {"form": "G", "emptiest_Si_site_before_it_was_emptied": {"height_A": -3.47, "neighbours_A": {"Si": [2.57, 2.58, 2.62, 2.62, 2.65], "W": [2.58, 2.6, 2.61, 2.62, 2.64]}, "next_atom_beyond_those_A": 3.19, "Voronoi_volume_A3": 13.4}, "nearest_atom_to_that_site_now_A": 2.22, "over_the_lowest_form_eV": {"r²SCAN": 1.08}}, {"form": "H", "emptiest_Si_site_before_it_was_emptied": {"height_A": -3.46, "neighbours_A": {"W": [2.57, 2.6, 2.61, 2.62, 2.65], "Si": [2.58, 2.6, 2.62, 2.62, 2.65, 3.18, 3.22, 3.24, 3.31]}, "next_atom_beyond_those_A": 4.01, "Voronoi_volume_A3": 13.4}, "nearest_atom_to_that_site_now_A": 2.22, "over_the_lowest_form_eV": {"r²SCAN": 1.24}}], "main_hops": [{"hop": 1, "between_forms": ["B", "C"], "atoms_that_move_A": [["Si", 2.49]], "Si_at_the_top": {"height_A": -1.32, "neighbours_A": {"W": [2.43, 2.5, 2.74], "Si": [2.45, 2.74, 2.75, 2.78, 2.96]}, "next_atom_beyond_those_A": 3.2, "Voronoi_volume_A3": 17.1, "Bader_charge_e": 0.01}, "top_over_its_two_ends_eV": {"r²SCAN": [0.32, 0.2]}, "top_over_the_lowest_form_eV": {"r²SCAN": 0.41}}, {"hop": 2, "between_forms": ["B", "A"], "atoms_that_move_A": [["Si", 2.73]], "Si_at_the_top": {"height_A": -1.4, "neighbours_A": {"W": [2.38, 2.42, 2.82], "Si": [2.44, 2.57]}, "next_atom_beyond_those_A": 3.03, "Voronoi_volume_A3": 17.7, "Bader_charge_e": -0.01}, "top_over_its_two_ends_eV": {"r²SCAN": [0.67, 0.76]}, "top_over_the_lowest_form_eV": {"r²SCAN": 0.76}}], "lowest_route_along_[-111]": {"hops_in_a_repeat": 4, "repeat_A": {"[-111]": 4.57, "the normal to [-111]": 7.85}, "highest_hop": 2, "migration_barrier_eV": {"r²SCAN": 0.76, "PBEsol": 0.68, "RPBE": 0.61}}, "lowest_route_along_the_normal_to_[-111]": {"hops_in_a_repeat": 4, "repeat_A": {"[-111]": 4.57, "the normal to [-111]": 7.85}, "highest_hop": 2, "migration_barrier_eV": {"r²SCAN": 0.76, "PBEsol": 0.68, "RPBE": 0.61}}}], "result": {"in the perfect crystal": {"migration_barrier_eV": {"r²SCAN": 0.68, "PBEsol": 0.67, "RPBE": 0.62}}, "along [-111]": {"migration_barrier_eV": {"r²SCAN": 0.76, "PBEsol": 0.68, "RPBE": 0.61}}, "along the normal to [-111]": {"migration_barrier_eV": {"r²SCAN": 0.76, "PBEsol": 0.68, "RPBE": 0.61}}, "segregation_energy_eV_negative_if_bound": {"r²SCAN": 0.07, "PBEsol": 0.2, "RPBE": 0.29}, "easiest_top_over_the_lowest_state_in_the_perfect_crystal_eV": {"r²SCAN": 0.83, "PBEsol": 0.88, "RPBE": 0.9}, "easiest_direction_less_the_perfect_crystal_eV": {"r²SCAN": 0.08, "PBEsol": 0.01, "RPBE": -0.01}, "agreement": "In r²SCAN the migration barrier is higher along the interface. In PBEsol and RPBE the difference is within 0.05 eV of zero. They span 0.09 eV, or 112% of the largest.", "with_the_segregation_energy_counted": {"about": "That difference plus the segregation energy is the change in the activation energy of the flux that this defect carries, while it's dilute and in equilibrium with the perfect crystal. A strongly bound one soon fills its sites, and then gains less. Another defect may carry more.", "easiest_direction_less_the_perfect_crystal_eV": {"r²SCAN": 0.15, "PBEsol": 0.21, "RPBE": 0.28}, "agreement": "The methods agree on the sign. In r²SCAN, PBEsol and RPBE that flux has a higher activation energy along the interface. They span 0.13 eV, or 46% of the largest."}, "log10_rates": {"about": "The common logarithm of (kT/h) exp(−E/kT), per second, with that migration barrier as E. The prefactor is assumed, and entropies and correlation are left out, so it may be off by a few powers of ten. It's for a defect that is already there.", "at_100_C": {"easiest direction": {"r²SCAN": 2.6, "PBEsol": 3.7, "RPBE": 4.7, "spread": 2.1}, "perfect crystal": {"r²SCAN": 3.7, "PBEsol": 3.8, "RPBE": 4.5, "spread": 0.8}}, "at_400_C": {"easiest direction": {"r²SCAN": 7.5, "PBEsol": 8.1, "RPBE": 8.6, "spread": 1.1}, "perfect crystal": {"r²SCAN": 8.1, "PBEsol": 8.1, "RPBE": 8.5, "spread": 0.4}}}}, "structures": {"of": "the Si vacancy, at the interface, relaxed in r²SCAN", "cell_A": [[9.0288, 0.0, 0.0], [4.4595, 7.8506, 0.0], [-0.4558, -0.2653, 24.1476]], "interface_at_z_A": 12.07, "symbols": "W W W W C C C C C C C C C Si Si Si Si Si Si Si Si Si Si Si Si Si Si Si Si Si W W W W W W W W W W W W W W W W W W W W C C C C C C C C C C C C C C C C C C C C C C C C C C C Si Si Si Si Si Si Si Si Si Si Si Si Si Si Si Si Si Si Si Si Si Si Si Si Si Si Si Si Si Si Si Si Si Si Si Si Si Si Si Si Si Si Si Si Si Si Si Si Si Si Si Si Si Si Si Si Si Si Si Si Si Si Si Si Si Si", "lowest_form_A": [[4.33, 6.92, 23.63], [8.86, 6.91, 23.81], [2.11, 2.98, 23.67], [6.63, 2.96, 23.63], [2.96, 1.75, 21.63], [5.84, 6.93, 21.57], [4.42, 4.32, 21.44], [8.98, 1.72, 21.37], [11.99, 6.95, 21.57], [10.49, 4.32, 21.63], [5.99, 1.76, 21.57], [8.92, 6.94, 21.58], [7.39, 4.27, 21.57], [2.11, 0.34, 23.69], [8.91, 1.68, 23.25], [6.67, 0.38, 23.74], [4.36, 1.64, 23.59], [4.37, 4.3, 23.32], [11.08, 5.6, 23.59], [8.84, 4.28, 23.69], [6.62, 5.6, 23.7], [4.47, 2.59, 20.88], [2.95, -0.04, 21.0], [5.92, 5.2, 20.88], [1.47, 2.6, 20.88], [-0.06, -0.04, 20.83], [2.94, 5.22, 20.88], [7.45, 2.58, 20.83], [5.97, -0.03, 20.99], [8.93, 5.2, 21.0], [5.93, 5.2, 1.79], [10.45, 5.21, 1.8], [3.71, 1.28, 1.8], [8.22, 1.28, 1.81], [7.08, 3.24, 4.04], [2.56, 3.24, 4.04], [9.31, 7.17, 4.07], [4.79, 7.16, 4.04], [8.22, 1.28, 6.31], [3.71, 1.27, 6.3], [10.45, 5.21, 6.3], [5.94, 5.21, 6.28], [4.79, 7.16, 8.53], [9.32, 7.17, 8.62], [2.57, 3.25, 8.5], [7.07, 3.24, 8.53], [5.93, 5.2, 10.64], [10.46, 5.16, 10.88], [3.67, 1.31, 10.88], [8.24, 1.29, 10.84], [7.48, 4.34, 13.85], [5.96, 1.73, 13.95], [8.95, 6.96, 14.0], [4.42, 4.32, 13.83], [2.96, 1.72, 14.05], [5.94, 6.98, 13.85], [10.46, 4.34, 14.05], [8.98, 1.72, 14.01], [11.96, 6.95, 13.95], [7.44, 6.08, 16.47], [5.95, 3.48, 16.42], [4.48, 0.84, 16.52], [4.44, 6.07, 16.42], [2.96, 3.48, 16.5], [1.46, 0.83, 16.5], [10.45, 6.09, 16.52], [8.95, 3.47, 16.5], [7.46, 0.84, 16.47], [2.95, -0.03, 19.07], [5.93, 5.2, 18.99], [4.46, 2.58, 19.0], [-0.06, -0.04, 18.95], [2.92, 5.22, 19.0], [1.46, 2.6, 19.0], [5.98, -0.02, 19.07], [8.94, 5.19, 19.07], [7.44, 2.59, 18.95], [8.18, 6.51, 1.81], [5.89, 7.83, 1.75], [3.69, 6.51, 1.73], [10.44, 7.83, 1.81], [5.96, 2.61, 1.73], [3.68, 3.89, 1.69], [1.45, 2.6, 1.7], [8.2, 3.87, 1.75], [9.33, 4.55, 4.03], [7.05, 5.85, 4.03], [4.81, 4.55, 4.02], [11.57, 5.85, 4.03], [7.11, 0.64, 4.04], [4.82, 1.93, 4.03], [2.59, 0.63, 4.03], [9.34, 1.93, 4.04], [1.44, 2.59, 6.3], [8.2, 3.89, 6.31], [5.96, 2.59, 6.3], [3.67, 3.89, 6.3], [3.67, 6.52, 6.3], [5.97, -0.03, 6.34], [8.2, 6.52, 6.32], [1.45, -0.03, 6.31], [2.57, 0.67, 8.61], [9.36, 1.94, 8.65], [7.12, 0.64, 8.66], [4.82, 1.92, 8.61], [4.79, 4.54, 8.52], [11.56, 5.86, 8.61], [9.36, 4.52, 8.61], [7.07, 5.87, 8.54], [8.14, 6.49, 10.84], [1.46, -0.06, 10.76], [3.72, 6.48, 10.84], [5.98, -0.02, 11.02], [5.95, 2.64, 10.84], [3.66, 3.88, 10.73], [8.17, 3.91, 10.76], [9.03, 5.24, 13.27], [7.48, 2.55, 13.24], [5.98, -0.02, 13.36], [5.94, 5.21, 13.16], [4.42, 2.52, 13.24], [3.04, 0.03, 13.27], [2.86, 5.21, 13.24], [1.46, 2.6, 13.63], [-0.07, 0.01, 13.24], [8.94, 6.95, 15.86], [7.46, 4.34, 15.78], [5.96, 1.73, 15.83], [5.94, 6.96, 15.78], [4.44, 4.33, 15.75], [2.96, 1.72, 15.93], [11.95, 6.95, 15.83], [10.47, 4.34, 15.93], [8.98, 1.72, 15.91], [4.46, 0.83, 18.41], [7.44, 6.08, 18.39], [5.95, 3.47, 18.32], [1.46, 0.84, 18.39], [4.43, 6.07, 18.32], [2.96, 3.47, 18.37], [7.46, 0.84, 18.36], [10.43, 6.09, 18.41], [8.96, 3.47, 18.39]], "top_of_the_easiest_route_A": [[4.33, 6.92, 23.63], [8.86, 6.91, 23.81], [2.11, 2.98, 23.67], [6.63, 2.96, 23.63], [2.96, 1.75, 21.63], [5.84, 6.93, 21.57], [4.42, 4.32, 21.44], [8.98, 1.72, 21.37], [11.99, 6.95, 21.57], [10.49, 4.32, 21.63], [5.99, 1.76, 21.57], [8.92, 6.94, 21.58], [7.39, 4.27, 21.57], [2.11, 0.34, 23.69], [8.91, 1.68, 23.25], [6.67, 0.38, 23.74], [4.36, 1.64, 23.59], [4.37, 4.3, 23.32], [11.08, 5.6, 23.59], [8.84, 4.28, 23.69], [6.62, 5.6, 23.7], [4.47, 2.59, 20.88], [2.95, -0.04, 21.0], [5.92, 5.2, 20.88], [1.47, 2.6, 20.88], [-0.06, -0.04, 20.83], [2.94, 5.22, 20.88], [7.45, 2.58, 20.83], [5.97, -0.03, 20.99], [8.93, 5.2, 21.0], [5.94, 5.2, 1.79], [10.45, 5.21, 1.81], [3.71, 1.28, 1.8], [8.23, 1.28, 1.81], [7.08, 3.24, 4.05], [2.57, 3.24, 4.04], [9.32, 7.16, 4.07], [4.8, 7.16, 4.05], [8.23, 1.27, 6.31], [3.72, 1.27, 6.3], [10.46, 5.2, 6.31], [5.94, 5.2, 6.29], [4.81, 7.17, 8.57], [9.33, 7.16, 8.58], [2.57, 3.23, 8.53], [7.08, 3.24, 8.52], [5.94, 5.16, 10.65], [10.47, 5.18, 10.87], [3.8, 1.27, 10.86], [8.12, 1.32, 10.84], [7.47, 4.33, 13.85], [5.95, 1.73, 13.96], [8.93, 6.97, 13.98], [4.41, 4.32, 13.83], [2.95, 1.72, 14.07], [5.94, 6.99, 13.82], [10.45, 4.34, 14.03], [8.96, 1.71, 14.0], [11.94, 6.95, 13.96], [7.43, 6.08, 16.46], [5.94, 3.48, 16.43], [4.47, 0.84, 16.52], [4.43, 6.07, 16.42], [2.96, 3.48, 16.5], [1.45, 0.84, 16.5], [10.44, 6.09, 16.51], [8.95, 3.47, 16.5], [7.45, 0.84, 16.48], [2.94, -0.03, 19.07], [5.93, 5.2, 18.99], [4.45, 2.58, 19.0], [-0.06, -0.04, 18.96], [2.92, 5.22, 19.0], [1.45, 2.6, 19.0], [5.98, -0.02, 19.07], [8.93, 5.19, 19.07], [7.44, 2.59, 18.96], [8.18, 6.51, 1.81], [5.89, 7.83, 1.75], [3.69, 6.5, 1.73], [10.44, 7.82, 1.81], [5.96, 2.61, 1.73], [3.68, 3.89, 1.69], [1.46, 2.59, 1.7], [8.2, 3.87, 1.75], [9.34, 4.55, 4.03], [7.05, 5.85, 4.03], [4.82, 4.55, 4.02], [11.58, 5.85, 4.04], [7.12, 0.63, 4.04], [4.83, 1.93, 4.03], [2.59, 0.63, 4.03], [9.35, 1.93, 4.04], [1.45, 2.58, 6.31], [8.21, 3.89, 6.31], [5.97, 2.58, 6.3], [3.68, 3.88, 6.32], [3.68, 6.51, 6.33], [5.98, -0.04, 6.33], [8.2, 6.51, 6.32], [1.46, -0.04, 6.31], [2.63, 0.61, 8.57], [9.33, 1.96, 8.65], [7.11, 0.63, 8.64], [4.84, 1.92, 8.6], [4.79, 4.54, 8.54], [11.58, 5.84, 8.64], [9.36, 4.52, 8.64], [7.07, 5.87, 8.56], [8.1, 6.51, 10.82], [3.79, 6.52, 10.88], [6.01, -0.12, 11.0], [5.94, 2.7, 10.84], [3.64, 3.86, 10.78], [1.43, 0.85, 10.68], [8.19, 3.92, 10.79], [9.02, 5.25, 13.27], [7.47, 2.54, 13.24], [5.98, -0.01, 13.36], [5.94, 5.21, 13.16], [4.41, 2.52, 13.24], [3.02, 0.05, 13.24], [2.86, 5.22, 13.24], [1.45, 2.59, 13.65], [-0.09, 0.0, 13.22], [8.93, 6.96, 15.85], [7.46, 4.34, 15.78], [5.95, 1.73, 15.84], [5.93, 6.97, 15.77], [4.43, 4.34, 15.76], [2.96, 1.72, 15.93], [11.94, 6.95, 15.83], [10.46, 4.35, 15.92], [8.96, 1.72, 15.9], [4.46, 0.83, 18.42], [7.43, 6.08, 18.38], [5.94, 3.47, 18.33], [1.45, 0.84, 18.38], [4.43, 6.08, 18.32], [2.95, 3.47, 18.37], [7.46, 0.84, 18.36], [10.43, 6.09, 18.41], [8.95, 3.47, 18.38]]}, "run_times": ["search for forms and paths on the learned potential PET-MAD (143 atoms): 3,762 s on 16 vCPUs (AMD EPYC).", "r²SCAN relaxations of forms, paths and saddles in the DFT code, 13 runs (80 to 143 atoms): 156 to 1,458 s each on 8 vCPUs (AMD EPYC, Intel Xeon).", "search for forms and paths on the learned potential PET-MAD, 5 runs (80 to 143 atoms): 2 to 1,022 s each on 8 vCPUs (AMD EPYC, Intel Xeon).", "r²SCAN single point, with a search for lower electronic states, in the DFT code, 10 runs (143 atoms): 230 to 1,670 s each on 16 vCPUs (AMD EPYC, Intel Xeon).", "PBEsol stresses of the perfect crystal, for its lattice, in the DFT code (3 atoms): 22 s on 16 vCPUs (AMD EPYC).", "PBEsol single point, with a search for lower electronic states, in the DFT code, 2 runs (143 atoms): 145 to 293 s each on 16 vCPUs (AMD EPYC, Intel Xeon).", "RPBE stresses of the perfect crystal, for its lattice, in the DFT code (3 atoms): 25 s on 16 vCPUs (AMD EPYC).", "RPBE single point, with a search for lower electronic states, in the DFT code, 2 runs (143 atoms): 119 to 444 s each on 16 vCPUs (AMD EPYC, Intel Xeon).", "r²SCAN single point, with a search for lower electronic states, in the DFT code (144 atoms): 33 s on one H200.", "PBEsol single point, with a search for lower electronic states, in the DFT code (144 atoms): 19 s on one H200.", "RPBE single point, with a search for lower electronic states, in the DFT code (144 atoms): 27 s on one H200.", "r²SCAN single point, with a search for lower electronic states, in the DFT code, 11 runs (80 to 81 atoms): 179 to 413 s each on 8 vCPUs (AMD EPYC, Intel Xeon).", "PBEsol single point, with a search for lower electronic states, in the DFT code, 5 runs (80 to 81 atoms): 87 to 166 s each on 8 vCPUs (AMD EPYC, Intel Xeon).", "RPBE single point, with a search for lower electronic states, in the DFT code, 5 runs (80 to 81 atoms): 111 to 163 s each on 8 vCPUs (AMD EPYC).", "r²SCAN relaxation (80 atoms): 51 s on 8 vCPUs (AMD EPYC).", "r²SCAN relaxation (431 atoms): 18 s on one H100.", "r²SCAN single point, with a search for lower electronic states, in the DFT code, 2 runs (431 to 432 atoms): 45 to 51 s each on one H100.", "PBEsol single point, with a search for lower electronic states, in the DFT code, 2 runs (431 to 432 atoms): 20 to 29 s each on one H100.", "RPBE single point, with a search for lower electronic states, in the DFT code, 2 runs (431 to 432 atoms): 24 to 31 s each on one H100."]}